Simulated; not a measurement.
{"material": "C2/c LuNbO₄(010) on R-3m Bi₂Se₃(0001)", "family": "junctions of semiconductors and insulators", "design": {"substrate": "Bi2Se3", "film": "LuNbO4", "fit": 1}, "method": "One abrupt interface between two stoichiometric slabs in vacuum, at 0 K, with the film strained to the substrate. Indices are on the axes of each space group's standard setting. Each crystal was relaxed beforehand in r²SCAN+rVV10 in VASP. The learned potential PET-MAD ranked its faces and endings, and with D3 chose the arrangement, and but for magnetic metals and some other magnets set the film's thinning and inner displacements and each slab's far face, which DFT holds as they are. r²SCAN+rVV10 in our DFT code (PAW, 480 eV, dipole correction) relaxed up to 6 Å on each side of the interface, and the same atoms of each slab alone, for up to three pairs of endings. The values are those of the pair with the highest work of separation less the cost of its two cuts, which is the potential's less what the bare slabs gain in DFT. Band edges are those of the unstrained bulk crystals in HSE06, plus any spin–orbit shift, lined up by the atoms' potentials in each slab's middle, and followed to the interface along any field there. The spin–orbit shifts of Bi₂Se₃ are HSE06's own, on that build. They're how far the whole zone's edges move, against the mean potential, when the coupling is turned on. The spin–orbit shifts of LuNbO₄ are from r²SCAN in VASP.", "check_against_measurements": {"summary": "The valence offsets were compared with published measurements on 103 pairs, whatever face was measured, and the conduction offsets on 40, many of them derived from measured gaps. They were 0.91 and 0.93 eV off (root mean square). Half of the valence offsets were within 0.38 eV, but 19 missed by over 1 eV, and the worst by 3.9 eV. Sorted afterwards, those with a face that is said to be made neutral by a partly filled plane, or with a warning of a field, did no better than predicting no change, and those with a gap of over 6 eV were about 1.2 eV off. The work and the dipole are unchecked. About a fifth of the library was added after this comparison: most of its magnets, ordered alloys and semimetals, every crystal of over 24 atoms, and those with Pr, Nd or a noble gas.", "properties": {"valence offset": {"bar": "missed, with a mean error in a change of 0.92 eV, against a bar of 0.35 and 1.76 for predicting no change", "least_change_taken_as_resolved": "0.95 eV"}, "conduction offset": {"bar": "missed, with a mean error in a change of 0.70 eV, against a bar of 0.35 and 1.42 for predicting no change", "least_change_taken_as_resolved": "0.95 eV"}}}, "known_limit": "Where our DFT code holds a lanthanide's 4f shell in the core, it uses pslibrary's PAW files with an added f projector. That projector was set by agreement with VASP, so a repeat in VASP isn't wholly independent. Our DFT code often warns that a k-mesh, which is shifted off Γ, lacks the crystal's symmetry. For 107 bulk crystals with that warning, the HSE06 gaps were within 0.1 eV of VASP's. Its effect on the slabs is untested.", "warnings": ["The 4f electrons of Lu are held in the core, as for a trivalent atom, by pslibrary's PAW files with an added f projector that was set by agreement with VASP.", "Nothing tests how far the two crystals would react in time, or whether this interface could be grown. Other faces, endings or oxygen contents can give very different values."], "caution": "Some of these results are doubtful; see the notes after them.", "substrate": {"formula": "Bi2Se3", "space_group": "R-3m", "lattice_lengths_A": [4.148, 4.148, 29.205], "face": "(0001)", "cells_in_the_ending": 1, "outer_planes_before_relaxing": "Se, Bi at 1.6 Å", "on_the_relaxed_bare_face": "each element's outermost atom lies at a depth of 0.0 Å for Se and 1.5 Å for Bi", "hse06_gap_eV": null, "r2scan_rvv10_gap_without_spin_orbit_coupling_eV": 0.57, "spin_orbit_coupling_included": true, "bare_ionisation_energy_eV": null, "bare_electron_affinity_eV": null}, "film": {"formula": "LuNbO4", "space_group": "C2/c", "lattice_lengths_A": null, "face": "(010)", "cells_in_the_ending": 1, "outer_planes_before_relaxing": "O₂, LuNb at 1.0 Å, O₂ at 1.9 Å, O₂ at 2.6 Å", "on_the_relaxed_bare_face": "each element's outermost atom lies at a depth of 0.0 Å for O, 1.0 Å for Lu and 1.0 Å for Nb", "note": "The lattice lengths are the unstrained crystal's, and the bare levels the strained film's.", "hse06_gap_eV": 5.19, "r2scan_rvv10_gap_without_spin_orbit_coupling_eV": 4.1, "spin_orbit_coupling_included": true, "bare_ionisation_energy_eV": 8.63, "bare_electron_affinity_eV": 3.44}, "fit": null, "values": {"valence_offset_eV": null, "conduction_offset_eV": null, "work_of_separation_J_per_m2": 0.3, "shortest_distance_across_A": 3.09, "interface_dipole_eV": 0.07, "alignment": null}, "standard_errors": {}, "definitions": {"valence_offset_eV": "The film's valence edge less the substrate's.", "conduction_offset_eV": "The film's conduction edge less the substrate's.", "work_of_separation_J_per_m2": "The energy to part the interface into two relaxed slabs, with the film still strained.", "shortest_distance_across_A": "The shortest distance between an atom of the substrate and one of the film.", "interface_dipole_eV": "How far joining raises the film's levels against the substrate's, from where a common vacuum level puts them."}, "search": ["the learned potential PET-MAD, with D3's dispersion, relaxed 32 placings, and has a work of separation of 0.29 J/m² for this one", "Bi₂Se₃ ends, before relaxing and in one cell of its face, in Se, Bi at 1.6 Å", "LuNbO₄ ends, before relaxing and in one cell of its face, in O₂, LuNb at 1.0 Å, O₂ at 1.9 Å, O₂ at 2.6 Å"], "other_endings": [], "bonding": "shortest distance across 3.09 Å (O–Se, the film's atom first); contacts within 1.17 times their covalent radii and 0.7 Å of both atoms' shortest: none", "structure": {"cell_A": [[0.0, 7.184, 0.0], [-10.369, -3.592, 0.0], [0.0, 0.0, 64.0]], "symbols": "Se Bi Se Bi Se Se Bi Se Bi Se Se Bi Se Bi Se Se Bi Se Bi Se Se Bi Se Bi Se Se Bi Se Bi Se Se Bi Se Bi Se Se Bi Se Bi Se Se Bi Se Bi Se Se Bi Se Bi Se Se Bi Se Bi Se Se Bi Se Bi Se Se Bi Se Bi Se Se Bi Se Bi Se Se Bi Se Bi Se O O Lu Nb O O O O Nb Lu O O O O Lu Nb O O O O Nb Lu O O O O Lu Nb O O O O Nb Lu O O O O Lu Nb O O O O Nb Lu O O O O Lu Nb O O O O Nb Lu O O O O Lu Nb O O O O Nb Lu O O O O Lu Nb O O O O Nb Lu O O O O Lu Nb O O O O Nb Lu O O O O Lu Nb O O O O Nb Lu O O O O Lu Nb O O O O Nb Lu O O O O Lu Nb O O O O Nb Lu O O O O Lu Nb O O O O Nb Lu O O", "substrate_atoms": 75, "positions_from_the_learned_potential_A": [[-6.21, 3.6, 7.07], [-6.22, 1.2, 8.61], [-8.29, 2.4, 10.55], [-8.3, 0.0, 12.47], [-6.22, 1.2, 14.02], [-8.3, 2.39, 16.77], [-8.3, 0.0, 18.33], [-6.22, 1.2, 20.26], [-8.3, 2.39, 22.2], [-8.3, 0.0, 23.76], [-6.22, 1.2, 26.51], [-8.3, 2.39, 28.06], [-8.29, -0.04, 29.99], [-6.23, 1.18, 31.93], [-8.31, 2.31, 33.47], [-2.07, 3.6, 7.07], [-2.07, 1.2, 8.61], [-4.14, 2.4, 10.55], [-4.15, 0.0, 12.47], [-2.07, 1.2, 14.02], [-4.15, 2.39, 16.77], [-4.15, 0.0, 18.33], [-2.07, 1.2, 20.26], [-4.15, 2.39, 22.2], [-4.15, 0.0, 23.76], [-2.07, 1.2, 26.51], [-4.15, 2.39, 28.06], [-4.15, 0.0, 29.96], [-2.08, 1.18, 31.88], [-4.19, 2.43, 33.44], [-4.14, 0.01, 7.07], [-4.14, 4.8, 8.61], [-6.22, -1.19, 10.55], [-6.22, 3.59, 12.47], [-4.15, 4.79, 14.02], [-6.22, -1.2, 16.77], [-6.22, 3.59, 18.33], [-4.15, 4.79, 20.26], [-6.22, -1.2, 22.2], [-6.22, 3.59, 23.76], [-4.15, 4.79, 26.51], [-6.22, -1.2, 28.06], [-6.22, 3.6, 30.0], [-4.16, 4.77, 31.89], [-6.2, -1.22, 33.42], [-8.29, 0.01, 7.07], [-8.29, -2.39, 8.61], [-10.36, -1.19, 10.55], [-0.0, 0.0, 12.47], [-8.3, -2.39, 14.02], [-0.0, 2.39, 16.77], [-0.0, 0.0, 18.33], [-8.3, -2.39, 20.26], [-0.0, 2.39, 22.2], [-10.37, -3.59, 23.76], [-8.3, -2.39, 26.51], [-0.0, 2.39, 28.06], [-0.01, 0.01, 29.99], [-8.31, -2.43, 31.93], [-0.03, 2.38, 33.4], [-10.36, -3.59, 7.07], [-10.36, 1.2, 8.61], [-2.07, 5.99, 10.55], [-2.07, 3.59, 12.47], [-10.37, 1.2, 14.02], [-2.07, 5.99, 16.77], [-2.07, 3.59, 18.33], [-0.0, 4.79, 20.26], [-2.07, 5.99, 22.2], [-2.07, 3.59, 23.76], [-0.0, 4.79, 26.51], [-2.07, 5.99, 28.06], [-2.08, 3.6, 29.96], [-0.01, 4.77, 31.91], [-2.03, 6.02, 33.43], [-4.64, 2.41, 56.93], [-8.53, 2.32, 56.93], [-6.59, 2.36, 55.93], [-10.04, 2.36, 55.9], [-6.68, 4.27, 55.0], [-9.95, -3.15, 54.99], [-8.16, 2.24, 54.23], [-5.01, 2.48, 54.23], [-8.31, 0.56, 53.37], [-8.31, 4.16, 53.19], [-10.29, -3.32, 52.28], [-6.33, 4.45, 52.28], [-8.04, 2.63, 51.45], [-8.58, -1.5, 51.45], [-10.04, 2.36, 50.52], [-6.58, 2.36, 50.35], [-6.72, 0.69, 49.45], [-6.44, 4.03, 49.46], [-8.16, -1.36, 48.79], [-8.45, 2.49, 48.8], [-8.31, 4.16, 47.9], [-8.31, 0.56, 47.73], [-6.85, 3.89, 46.8], [-6.31, 0.84, 46.8], [-4.59, 2.63, 46.02], [-8.58, 2.09, 46.02], [-6.58, 2.36, 45.09], [-10.04, 2.36, 44.92], [-6.72, 4.29, 44.02], [-9.89, -3.16, 44.03], [-8.16, 2.23, 43.36], [-5.0, 2.49, 43.36], [-8.31, 0.56, 42.47], [-8.31, 4.16, 42.3], [-10.31, -3.29, 41.36], [-6.31, 4.43, 41.37], [-8.06, 2.65, 40.54], [-8.56, -1.52, 40.53], [-6.58, -1.23, 39.63], [-6.58, 2.36, 39.46], [-6.72, 0.69, 38.59], [-6.46, 4.04, 38.59], [-8.23, -1.32, 37.81], [-8.41, 2.47, 37.85], [-8.32, 4.16, 36.97], [-8.32, 0.59, 36.86], [-6.83, 4.09, 35.91], [-6.36, 0.66, 35.92], [-1.19, 6.0, 56.93], [-5.08, -1.27, 56.93], [-3.13, 5.95, 55.93], [-6.59, -1.23, 55.9], [-3.23, 0.68, 55.0], [-6.49, 0.45, 54.99], [-4.71, -1.35, 54.23], [-1.55, 6.08, 54.23], [-4.86, 4.16, 53.37], [-4.86, 0.57, 53.19], [-6.84, 0.27, 52.28], [-2.88, 0.86, 52.28], [-4.59, -0.96, 51.45], [-5.12, 2.09, 51.45], [-6.58, -1.23, 50.52], [-3.13, 5.95, 50.35], [-3.27, 4.29, 49.45], [-2.98, 0.43, 49.46], [-4.71, 2.23, 48.79], [-5.0, -1.1, 48.8], [-4.85, 0.56, 47.9], [-4.85, 4.16, 47.73], [-3.39, 0.3, 46.8], [-2.86, 4.43, 46.8], [-1.13, 6.23, 46.02], [-5.12, -1.5, 46.02], [-3.12, 5.95, 45.09], [-6.58, -1.23, 44.92], [-3.27, 0.69, 44.02], [-6.44, 0.43, 44.03], [-4.71, -1.36, 43.36], [-1.54, 6.08, 43.36], [-4.85, 4.16, 42.47], [-4.85, 0.56, 42.3], [-6.85, 0.3, 41.36], [-2.86, 0.84, 41.37], [-4.6, -0.94, 40.53], [-5.11, 2.08, 40.54], [-3.13, 2.36, 39.63], [-3.12, 5.95, 39.45], [-3.26, 4.28, 38.59], [-3.01, 0.45, 38.59], [-4.76, 2.26, 37.85], [-4.96, -1.14, 37.81], [-4.86, 0.57, 36.97], [-4.87, 4.15, 36.86], [-3.37, 0.52, 35.91], [-2.9, 4.2, 35.91], [-8.1, -1.18, 56.93], [-1.62, 2.32, 56.93], [-10.05, -1.23, 55.93], [-3.13, 2.36, 55.9], [-10.14, 0.68, 55.0], [-3.03, 4.04, 54.99], [-1.25, 2.24, 54.23], [-8.47, -1.11, 54.23], [-1.4, 0.56, 53.37], [-1.4, 4.16, 53.19], [-3.38, 3.87, 52.28], [-9.79, 0.86, 52.28], [-1.13, 2.63, 51.45], [-1.67, 5.68, 51.45], [-3.12, 2.36, 50.52], [-10.04, -1.23, 50.35], [-10.18, -2.9, 49.45], [-9.89, 0.43, 49.46], [-1.25, 5.82, 48.79], [-1.54, 2.49, 48.8], [-1.4, 4.16, 47.9], [-1.4, 0.56, 47.73], [-10.31, 0.3, 46.8], [-9.77, -2.75, 46.8], [-8.04, -0.96, 46.02], [-1.67, 2.09, 46.02], [-10.04, -1.23, 45.09], [-3.13, 2.36, 44.92], [-10.18, 0.69, 44.02], [-2.98, 4.03, 44.03], [-1.25, 2.23, 43.36], [-8.45, -1.1, 43.36], [-1.4, 0.56, 42.47], [-1.4, 4.16, 42.3], [-3.39, 3.89, 41.36], [-9.77, 0.84, 41.37], [-1.15, 2.65, 40.53], [-1.65, 5.67, 40.54], [-10.04, 2.37, 39.64], [-10.04, -1.23, 39.45], [-10.17, -2.91, 38.58], [-9.92, 0.45, 38.59], [-1.32, 5.86, 37.85], [-1.49, 2.46, 37.82], [-1.41, 4.16, 36.97], [-1.41, 0.55, 36.86], [-10.28, 0.57, 35.92], [-9.82, -3.01, 35.91]], "relaxed_positions_A": [[-6.21, 3.6, 7.07], [-6.22, 1.2, 8.61], [-8.29, 2.4, 10.55], [-8.3, 0.0, 12.47], [-6.22, 1.2, 14.02], [-8.3, 2.39, 16.77], [-8.3, 0.0, 18.33], [-6.22, 1.2, 20.26], [-8.3, 2.39, 22.2], [-8.3, 0.0, 23.76], [-6.22, 1.2, 26.51], [-8.3, 2.39, 28.06], [-8.29, -0.03, 30.0], [-6.22, 1.18, 31.95], [-8.31, 2.33, 33.49], [-2.07, 3.6, 7.07], [-2.07, 1.2, 8.61], [-4.14, 2.4, 10.55], [-4.15, 0.0, 12.47], [-2.07, 1.2, 14.02], [-4.15, 2.39, 16.77], [-4.15, 0.0, 18.33], [-2.07, 1.2, 20.26], [-4.15, 2.39, 22.2], [-4.15, 0.0, 23.76], [-2.07, 1.2, 26.51], [-4.15, 2.39, 28.06], [-4.16, 0.0, 29.97], [-2.08, 1.19, 31.89], [-4.18, 2.43, 33.47], [-4.14, 0.01, 7.07], [-4.14, 4.8, 8.61], [-6.22, -1.19, 10.55], [-6.22, 3.59, 12.47], [-4.15, 4.79, 14.02], [-6.22, -1.2, 16.77], [-6.22, 3.59, 18.33], [-4.15, 4.79, 20.26], [-6.22, -1.2, 22.2], [-6.22, 3.59, 23.76], [-4.15, 4.79, 26.51], [-6.22, -1.2, 28.06], [-6.21, 3.6, 30.01], [-4.15, 4.78, 31.91], [-6.2, -1.22, 33.45], [-8.29, 0.01, 7.07], [-8.29, -2.39, 8.61], [-10.36, -1.19, 10.55], [0.0, 0.0, 12.47], [-8.3, -2.39, 14.02], [0.0, 2.39, 16.77], [0.0, 0.0, 18.33], [-8.3, -2.39, 20.26], [0.0, 2.39, 22.2], [-10.37, -3.59, 23.76], [-8.3, -2.39, 26.51], [0.0, 2.39, 28.06], [-0.0, 0.01, 30.0], [-8.3, -2.43, 31.92], [-0.03, 2.38, 33.42], [-10.36, -3.59, 7.07], [-10.36, 1.2, 8.61], [-2.07, 5.99, 10.55], [-2.07, 3.59, 12.47], [-10.37, 1.2, 14.02], [-2.07, 5.99, 16.77], [-2.07, 3.59, 18.33], [0.0, 4.79, 20.26], [-2.07, 5.99, 22.2], [-2.07, 3.59, 23.76], [0.0, 4.79, 26.51], [-2.07, 5.99, 28.06], [-2.08, 3.6, 29.97], [-0.0, 4.77, 31.93], [-2.03, 6.02, 33.46], [-4.65, 2.41, 56.9], [-8.54, 2.32, 56.91], [-6.6, 2.36, 55.91], [-10.05, 2.37, 55.87], [-6.69, 4.28, 54.97], [-9.95, -3.14, 54.97], [-8.17, 2.24, 54.2], [-5.02, 2.49, 54.2], [-8.32, 0.57, 53.34], [-8.32, 4.16, 53.17], [-10.3, -3.31, 52.26], [-6.34, 4.46, 52.26], [-8.05, 2.64, 51.43], [-8.58, -1.5, 51.43], [-10.04, 2.37, 50.5], [-6.59, 2.36, 50.32], [-6.73, 0.7, 49.43], [-6.44, 4.03, 49.44], [-8.17, -1.36, 48.77], [-8.46, 2.49, 48.77], [-8.32, 4.16, 47.88], [-8.31, 0.57, 47.7], [-6.86, 3.89, 46.77], [-6.32, 0.84, 46.77], [-4.59, 2.64, 46.0], [-8.58, 2.1, 46.0], [-6.59, 2.37, 45.07], [-10.04, 2.36, 44.89], [-6.73, 4.29, 44.0], [-9.9, -3.15, 44.0], [-8.17, 2.23, 43.34], [-5.0, 2.49, 43.34], [-8.32, 0.57, 42.45], [-8.31, 4.16, 42.27], [-10.31, -3.29, 41.34], [-6.32, 4.43, 41.34], [-8.08, 2.66, 40.56], [-8.55, -1.52, 40.55], [-6.59, -1.22, 39.62], [-6.59, 2.37, 39.5], [-6.74, 0.7, 38.62], [-6.44, 4.03, 38.61], [-8.2, -1.33, 37.83], [-8.43, 2.47, 37.88], [-8.32, 4.15, 36.98], [-8.31, 0.59, 36.93], [-6.81, 4.07, 35.95], [-6.37, 0.68, 35.95], [-1.19, 6.01, 56.9], [-5.08, -1.27, 56.91], [-3.14, 5.96, 55.91], [-6.59, -1.23, 55.87], [-3.23, 0.69, 54.97], [-6.5, 0.45, 54.97], [-4.71, -1.35, 54.2], [-1.56, 6.08, 54.2], [-4.86, 4.16, 53.34], [-4.86, 0.57, 53.17], [-6.84, 0.28, 52.26], [-2.88, 0.86, 52.26], [-4.59, -0.95, 51.43], [-5.13, 2.1, 51.43], [-6.59, -1.23, 50.5], [-3.13, 5.96, 50.32], [-3.27, 4.29, 49.43], [-2.99, 0.44, 49.44], [-4.71, 2.23, 48.77], [-5.0, -1.1, 48.77], [-4.86, 0.57, 47.88], [-4.86, 4.16, 47.7], [-3.4, 0.3, 46.77], [-2.86, 4.43, 46.77], [-1.13, 6.23, 46.0], [-5.13, -1.5, 46.0], [-3.13, 5.96, 45.07], [-6.59, -1.23, 44.89], [-3.27, 0.7, 44.0], [-6.44, 0.44, 44.0], [-4.71, -1.36, 43.34], [-1.55, 6.09, 43.34], [-4.86, 4.16, 42.45], [-4.86, 0.57, 42.27], [-6.86, 0.3, 41.34], [-2.86, 0.84, 41.34], [-4.62, -0.93, 40.55], [-5.09, 2.08, 40.56], [-3.13, 2.36, 39.62], [-3.13, 5.96, 39.49], [-3.28, 4.29, 38.61], [-2.98, 0.44, 38.61], [-4.73, 2.26, 37.87], [-4.99, -1.12, 37.84], [-4.86, 0.58, 36.97], [-4.86, 4.15, 36.92], [-3.35, 0.5, 35.95], [-2.91, 4.22, 35.95], [-8.11, -1.18, 56.9], [-1.63, 2.32, 56.91], [-10.05, -1.23, 55.91], [-3.14, 2.37, 55.87], [-10.15, 0.69, 54.97], [-3.04, 4.04, 54.97], [-1.26, 2.24, 54.2], [-8.47, -1.1, 54.2], [-1.4, 0.57, 53.34], [-1.4, 4.16, 53.17], [-3.38, 3.87, 52.26], [-9.79, 0.86, 52.26], [-1.13, 2.64, 51.43], [-1.67, 5.69, 51.43], [-3.13, 2.37, 50.5], [-10.04, -1.23, 50.32], [-10.19, -2.89, 49.43], [-9.9, 0.44, 49.44], [-1.26, 5.83, 48.77], [-1.55, 2.49, 48.77], [-1.4, 4.16, 47.88], [-1.4, 0.57, 47.7], [-10.31, 0.3, 46.77], [-9.77, -2.75, 46.77], [-8.05, -0.95, 46.0], [-1.67, 2.1, 46.0], [-10.04, -1.23, 45.07], [-3.13, 2.36, 44.89], [-10.19, 0.7, 44.0], [-2.99, 4.03, 44.0], [-1.26, 2.23, 43.34], [-8.46, -1.1, 43.34], [-1.4, 0.57, 42.45], [-1.4, 4.16, 42.27], [-3.4, 3.89, 41.34], [-9.77, 0.84, 41.34], [-1.17, 2.66, 40.55], [-1.64, 5.67, 40.56], [-10.04, 2.37, 39.63], [-10.04, -1.22, 39.49], [-10.19, -2.89, 38.61], [-9.89, 0.44, 38.61], [-1.29, 5.85, 37.87], [-1.51, 2.47, 37.84], [-1.4, 4.17, 36.98], [-1.41, 0.56, 36.92], [-10.26, 0.56, 35.95], [-9.83, -2.99, 35.95]], "largest_force_eV_per_A": 0.042}, "notes_on_the_results": {"warnings": ["Over the whole zone, and with spin–orbit coupling, HSE06 leaves Bi₂Se₃ next to no gap, so it has no band edges to line up."], "why_null": "Values of lattice_lengths_A, fit, hse06_gap_eV, bare_ionisation_energy_eV, bare_electron_affinity_eV, valence_offset_eV, conduction_offset_eV and alignment that aren't known to be sound are left out."}, "run_times": ["structure search with the learned potential PET-MAD and D3 (219 atoms): 301 s on 16 vCPUs (AMD EPYC).", "r²SCAN+rVV10 potentials and edges of a bulk crystal in our DFT code (5 atoms): 10 s on 16 vCPUs (Intel Xeon).", "HSE06 band edges of a bulk crystal in our DFT code (5 atoms): 9 s on 16 vCPUs (AMD EPYC).", "r²SCAN+rVV10 potentials and edges of a bulk crystal in our DFT code (12 atoms): 8 s on 16 vCPUs (AMD EPYC).", "HSE06 band edges of a bulk crystal in our DFT code (12 atoms): 42 s on 16 vCPUs (AMD EPYC).", "r²SCAN+rVV10 relaxation of a slab in our DFT code (219 atoms): 3,449 s on 60 vCPUs (Intel Xeon).", "r²SCAN+rVV10 single point of a slab in our DFT code (219 atoms): 774 s on 60 vCPUs (Intel Xeon).", "r²SCAN+rVV10 relaxation of a slab in our DFT code (75 atoms): 70 s on 16 vCPUs (AMD EPYC).", "r²SCAN+rVV10 single point of a slab in our DFT code (75 atoms): 30 s on 16 vCPUs (AMD EPYC).", "r²SCAN+rVV10 relaxation of a slab in our DFT code (144 atoms): 838 s on 16 vCPUs (Intel Xeon).", "r²SCAN+rVV10 single point of a slab in our DFT code (144 atoms): 371 s on 16 vCPUs (Intel Xeon).", "HSE06 band edges of Bi₂Se₃, at listed points and over the zone, in our DFT code (5 atoms): 15 s on 16 vCPUs (AMD EPYC).", "HSE06 band edges of Bi₂Se₃ over the zone, without and with spin–orbit coupling, each started from r²SCAN, in our DFT code (5 atoms): 351 s on 16 vCPUs (Intel Xeon).", "HSE06 band edges of LuNbO₄, at listed points and over the zone, in our DFT code (12 atoms): 13 s on 16 vCPUs (Intel Xeon)."]}